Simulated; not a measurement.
{"series": "Mo clusters on α-cristobalite SiO₂(101) with 4.9 single silanols per nm²", "what_changes": "the number of atoms", "about": "These values are gathered from the members' own records, and the series may have further members that aren't given here. A pair of members is compared in the methods that have both. The methods disagree on it if two put it in opposite orders, each by more than any stated margin, and it's otherwise too close to tell if one is within that margin. Signs are counted likewise. A percentage is null where the mean size is within the margin. Agreement between methods doesn't show that they're right.", "quantities": [{"quantity": "heaped less flat, for the whole cluster (positive if flat is lower), in eV", "methods_and_checks": ["Slab DFT in our DFT code, on the lowest flat and heaped clusters that a search with learned potentials and DFT found. Each semilocal method relaxed those, and any hybrid's or VASP's values are single points. A positive binding is a gain. One that breaks or much stretches a bond of the slab counts as reacted, and is used only where no other was found, or where most clusters react. A cluster is heaped if an atom sits on top of others, or stands over 1.2 Å above one and clearly further from the slab, so an upright one counts. Any other is called flat, and can be tilted, puckered or even three-dimensional. Either may be a saddle. This method missed our own marks against measurements. In r²SCAN+rVV10, dimers' binding on metals had a median error of 47% (0.09 eV; always guessing the measured median gives 34%), too strong in 6 of 14, with the right sign in 10 of 11 changes over 0.1 eV. Lone atoms' binding, nearly all on metals, had a median error of 26% (0.53 eV; always guessing the measured median gives 15%), too strong in 21 of 26, with the right sign in 48 of 62 changes over 0.1 eV. Whether the flat cluster of six is the lower gave the observed wetting in 50 of 59 pairs, and wrongly said 'wets' in 9 and 'does not wet' in 0, while guessing that metals alone are wetted gets 50. No nitride, silica or passivated face was among these. The search can miss a form's lowest cluster, and the slab, its mesh or a sheet's cell can be too small. A search of twice the effort from another seed, on 25 random pairs whose surface mostly stays intact, ended over 0.1 eV lower for 8 of 129 structures and as much higher for 1 (by at most 1.2 eV, or 11% of that one's binding against free atoms). It found 6 forms that the first hadn't, and missed 3. With a denser mesh (and a metal one layer thicker) or a wider sheet, the binding per atom of 12 clusters of four against free atoms moved by at most 0.09 eV (2%). Heaped less flat moved by at most 0.11 eV (10% of its mean size), but for one case whose new search missed the lowest heap, by 2.0 eV."], "members": [{"member": "2 atoms", "note": "A reacted structure lies 1.8 eV lower in r²SCAN+rVV10. Its own record lists doubts.", "r²SCAN+rVV10": -0.2, "PBEsol": -0.23, "rev-vdW-DF2": -0.17, "HSE06+D3(BJ)": -0.24}, {"member": "3 atoms", "note": "Its flat form's atoms differ in height by 1.0 Å, so that form isn't a level layer. A reacted structure lies 2.3 eV lower in r²SCAN+rVV10. Its own record lists doubts.", "r²SCAN+rVV10": 0.13, "PBEsol": 0.34, "rev-vdW-DF2": 0.21}, {"member": "4 atoms", "note": "Its flat form's atoms differ in height by 0.9 Å, so that form isn't a level layer. A reacted structure lies 1.4 eV lower in r²SCAN+rVV10. Its own record lists doubts.", "r²SCAN+rVV10": 0.48, "PBEsol": 0.61, "HSE06+D3(BJ)": 0.57}, {"member": "5 atoms", "note": "Its flat form's atoms differ in height by 1.1 Å, so that form isn't a level layer. A reacted structure lies 2.0 eV lower in r²SCAN+rVV10. Its own record lists doubts.", "r²SCAN+rVV10": -2.19, "PBEsol": -2.66, "rev-vdW-DF2": -2.21}], "agreement": {"margin": 0.05, "all methods": {"on_each_member's_sign": {"agree": 4, "disagree": 0}, "on_each_pair's_order": {"agree": 6, "disagree": 0}}, "PBEsol against r²SCAN+rVV10": {"on_each_member's_sign": {"agree": 4, "disagree": 0}, "on_each_pair's_order": {"agree": 6, "disagree": 0}, "mean_difference": -0.04, "mean_absolute_difference_as_percent_of_the_mean_size": 28.0, "mean_absolute_difference_in_changes_between_members_as_percent_of_their_mean_size": 26.4}, "rev-vdW-DF2 against r²SCAN+rVV10": {"on_each_member's_sign": {"agree": 3, "disagree": 0}, "on_each_pair's_order": {"agree": 3, "disagree": 0}, "mean_difference": 0.03, "mean_absolute_difference_as_percent_of_the_mean_size": 5.2, "mean_absolute_difference_in_changes_between_members_as_percent_of_their_mean_size": 4.3}, "HSE06+D3(BJ) against r²SCAN+rVV10": {"on_each_member's_sign": {"agree": 2, "disagree": 0}, "on_each_pair's_order": {"agree": 1, "disagree": 0}, "mean_difference": 0.025, "mean_absolute_difference_as_percent_of_the_mean_size": 19.1, "mean_absolute_difference_in_changes_between_members_as_percent_of_their_mean_size": 19.1}}}, {"quantity": "binding of the last atom, against a lone adatom, in eV", "methods_and_checks": ["Slab DFT in our DFT code, on the lowest flat and heaped clusters that a search with learned potentials and DFT found. Each semilocal method relaxed those, and any hybrid's or VASP's values are single points. A positive binding is a gain. One that breaks or much stretches a bond of the slab counts as reacted, and is used only where no other was found, or where most clusters react. A cluster is heaped if an atom sits on top of others, or stands over 1.2 Å above one and clearly further from the slab, so an upright one counts. Any other is called flat, and can be tilted, puckered or even three-dimensional. Either may be a saddle. This method missed our own marks against measurements. In r²SCAN+rVV10, dimers' binding on metals had a median error of 47% (0.09 eV; always guessing the measured median gives 34%), too strong in 6 of 14, with the right sign in 10 of 11 changes over 0.1 eV. Lone atoms' binding, nearly all on metals, had a median error of 26% (0.53 eV; always guessing the measured median gives 15%), too strong in 21 of 26, with the right sign in 48 of 62 changes over 0.1 eV. Whether the flat cluster of six is the lower gave the observed wetting in 50 of 59 pairs, and wrongly said 'wets' in 9 and 'does not wet' in 0, while guessing that metals alone are wetted gets 50. No nitride, silica or passivated face was among these. The search can miss a form's lowest cluster, and the slab, its mesh or a sheet's cell can be too small. A search of twice the effort from another seed, on 25 random pairs whose surface mostly stays intact, ended over 0.1 eV lower for 8 of 129 structures and as much higher for 1 (by at most 1.2 eV, or 11% of that one's binding against free atoms). It found 6 forms that the first hadn't, and missed 3. With a denser mesh (and a metal one layer thicker) or a wider sheet, the binding per atom of 12 clusters of four against free atoms moved by at most 0.09 eV (2%). Heaped less flat moved by at most 0.11 eV (10% of its mean size), but for one case whose new search missed the lowest heap, by 2.0 eV."], "members": [{"member": "2 atoms", "note": "A reacted structure lies 1.8 eV lower in r²SCAN+rVV10. Its own record lists doubts.", "r²SCAN+rVV10": 2.84, "PBEsol": 5.01, "rev-vdW-DF2": 4.69, "HSE06+D3(BJ)": 2.57}, {"member": "3 atoms", "note": "Its flat form's atoms differ in height by 1.0 Å, so that form isn't a level layer. A reacted structure lies 2.3 eV lower in r²SCAN+rVV10. Its own record lists doubts.", "r²SCAN+rVV10": 1.86, "PBEsol": 3.49, "rev-vdW-DF2": 3.05}, {"member": "4 atoms", "note": "Its flat form's atoms differ in height by 0.9 Å, so that form isn't a level layer. A reacted structure lies 1.4 eV lower in r²SCAN+rVV10. Its own record lists doubts.", "r²SCAN+rVV10": 3.83, "PBEsol": 5.04}, {"member": "5 atoms", "note": "Its flat form's atoms differ in height by 1.1 Å, so that form isn't a level layer. A reacted structure lies 2.0 eV lower in r²SCAN+rVV10. Its own record lists doubts.", "r²SCAN+rVV10": 3.42, "PBEsol": 4.85}, {"member": "6 atoms", "note": "A reacted structure lies 2.2 eV lower in r²SCAN+rVV10. Its own record lists doubts.", "r²SCAN+rVV10": 3.59, "PBEsol": 4.7, "rev-vdW-DF2": 4.48}], "agreement": {"margin": 0.05, "all methods": {"on_each_member's_sign": {"agree": 5, "disagree": 0}, "on_each_pair's_order": {"agree": 6, "disagree": 3, "too_close_to_tell": 1}}, "PBEsol against r²SCAN+rVV10": {"on_each_member's_sign": {"agree": 5, "disagree": 0}, "on_each_pair's_order": {"agree": 6, "disagree": 3, "too_close_to_tell": 1}, "mean_difference": 1.51, "mean_absolute_difference_as_percent_of_the_mean_size": 48.6, "mean_absolute_difference_in_changes_between_members_as_percent_of_their_mean_size": 54.2}, "rev-vdW-DF2 against r²SCAN+rVV10": {"on_each_member's_sign": {"agree": 3, "disagree": 0}, "on_each_pair's_order": {"agree": 2, "disagree": 1}, "mean_difference": 1.31, "mean_absolute_difference_as_percent_of_the_mean_size": 47.4, "mean_absolute_difference_in_changes_between_members_as_percent_of_their_mean_size": 55.5}}}, {"quantity": "energy per atom over the bulk metal, in eV", "methods_and_checks": ["Slab DFT in our DFT code, on the lowest flat and heaped clusters that a search with learned potentials and DFT found. Each semilocal method relaxed those, and any hybrid's or VASP's values are single points. A positive binding is a gain. One that breaks or much stretches a bond of the slab counts as reacted, and is used only where no other was found, or where most clusters react. A cluster is heaped if an atom sits on top of others, or stands over 1.2 Å above one and clearly further from the slab, so an upright one counts. Any other is called flat, and can be tilted, puckered or even three-dimensional. Either may be a saddle. This method missed our own marks against measurements. In r²SCAN+rVV10, dimers' binding on metals had a median error of 47% (0.09 eV; always guessing the measured median gives 34%), too strong in 6 of 14, with the right sign in 10 of 11 changes over 0.1 eV. Lone atoms' binding, nearly all on metals, had a median error of 26% (0.53 eV; always guessing the measured median gives 15%), too strong in 21 of 26, with the right sign in 48 of 62 changes over 0.1 eV. Whether the flat cluster of six is the lower gave the observed wetting in 50 of 59 pairs, and wrongly said 'wets' in 9 and 'does not wet' in 0, while guessing that metals alone are wetted gets 50. No nitride, silica or passivated face was among these. The search can miss a form's lowest cluster, and the slab, its mesh or a sheet's cell can be too small. A search of twice the effort from another seed, on 25 random pairs whose surface mostly stays intact, ended over 0.1 eV lower for 8 of 129 structures and as much higher for 1 (by at most 1.2 eV, or 11% of that one's binding against free atoms). It found 6 forms that the first hadn't, and missed 3. With a denser mesh (and a metal one layer thicker) or a wider sheet, the binding per atom of 12 clusters of four against free atoms moved by at most 0.09 eV (2%). Heaped less flat moved by at most 0.11 eV (10% of its mean size), but for one case whose new search missed the lowest heap, by 2.0 eV."], "members": [{"member": "2 atoms", "note": "A reacted structure lies 1.8 eV lower in r²SCAN+rVV10. Its own record lists doubts.", "r²SCAN+rVV10": 4.19, "PBEsol": 4.31, "rev-vdW-DF2": 4.07}, {"member": "3 atoms", "note": "Its flat form's atoms differ in height by 1.0 Å, so that form isn't a level layer. A reacted structure lies 2.3 eV lower in r²SCAN+rVV10. Its own record lists doubts.", "r²SCAN+rVV10": 4.04, "PBEsol": 3.99, "rev-vdW-DF2": 3.84}, {"member": "4 atoms", "note": "Its flat form's atoms differ in height by 0.9 Å, so that form isn't a level layer. A reacted structure lies 1.4 eV lower in r²SCAN+rVV10. Its own record lists doubts.", "r²SCAN+rVV10": 3.48, "PBEsol": 3.43}, {"member": "5 atoms", "note": "Its flat form's atoms differ in height by 1.1 Å, so that form isn't a level layer. A reacted structure lies 2.0 eV lower in r²SCAN+rVV10. Its own record lists doubts.", "r²SCAN+rVV10": 3.22, "PBEsol": 3.14, "rev-vdW-DF2": 3.04}, {"member": "6 atoms", "note": "A reacted structure lies 2.2 eV lower in r²SCAN+rVV10. Its own record lists doubts.", "r²SCAN+rVV10": 3.02, "PBEsol": 2.97, "rev-vdW-DF2": 2.86}], "agreement": {"margin": 0.04, "all methods": {"on_each_member's_sign": {"agree": 5, "disagree": 0}, "on_each_pair's_order": {"agree": 10, "disagree": 0}}, "PBEsol against r²SCAN+rVV10": {"on_each_member's_sign": {"agree": 5, "disagree": 0}, "on_each_pair's_order": {"agree": 10, "disagree": 0}, "mean_difference": -0.022, "mean_absolute_difference_as_percent_of_the_mean_size": 1.9, "mean_absolute_difference_in_changes_between_members_as_percent_of_their_mean_size": 12.7}, "rev-vdW-DF2 against r²SCAN+rVV10": {"on_each_member's_sign": {"agree": 4, "disagree": 0}, "on_each_pair's_order": {"agree": 6, "disagree": 0}, "mean_difference": -0.165, "mean_absolute_difference_as_percent_of_the_mean_size": 4.6, "mean_absolute_difference_in_changes_between_members_as_percent_of_their_mean_size": 6.0}}}]}